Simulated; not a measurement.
{"material": "P6₃mc GaN(10-10) on C2/m As₂Te₃(100)", "family": "junctions of semiconductors and insulators", "design": {"substrate": "As2Te3", "film": "GaN", "fit": 1}, "method": "One abrupt interface between two stoichiometric slabs in vacuum, at 0 K, with the film strained to the substrate. Indices are on the axes of each space group's standard setting. Each crystal was relaxed beforehand in r²SCAN+rVV10 in VASP. The learned potential PET-MAD ranked its faces and endings, and with D3 chose the arrangement, and but for magnetic metals and some other magnets set the film's thinning and inner displacements and each slab's far face, which DFT holds as they are. r²SCAN+rVV10 in our DFT code (PAW, 480 eV, dipole correction) relaxed up to 6 Å on each side of the interface, and the same atoms of each slab alone, for up to three pairs of endings. The values are those of the pair with the highest work of separation less the cost of its two cuts, which is the potential's less what the bare slabs gain in DFT. Band edges are those of the unstrained bulk crystals in HSE06, plus any spin–orbit shift from r²SCAN in VASP, lined up by the atoms' potentials in each slab's middle, and followed to the interface along any field there.", "check_against_measurements": {"summary": "The valence offsets were compared with published measurements on 103 pairs, whatever face was measured, and the conduction offsets on 40, many of them derived from measured gaps. They were 0.91 and 0.93 eV off (root mean square). Half of the valence offsets were within 0.38 eV, but 19 missed by over 1 eV, and the worst by 3.9 eV. Sorted afterwards, those with a face that is said to be made neutral by a partly filled plane, or with a warning of a field, did no better than predicting no change, and those with a gap of over 6 eV were about 1.2 eV off. The work and the dipole are unchecked. About a fifth of the library was added after this comparison: most of its magnets, ordered alloys and semimetals, every crystal of over 24 atoms, and those with Pr, Nd or a noble gas.", "properties": {"valence offset": {"bar": "missed, with a mean error in a change of 0.92 eV, against a bar of 0.35 and 1.76 for predicting no change", "least_change_taken_as_resolved": "0.95 eV"}, "conduction offset": {"bar": "missed, with a mean error in a change of 0.70 eV, against a bar of 0.35 and 1.42 for predicting no change", "least_change_taken_as_resolved": "0.95 eV"}}}, "known_limit": "Our DFT code often warns that a k-mesh, which is shifted off Γ, lacks the crystal's symmetry. For 107 bulk crystals with that warning, the HSE06 gaps were within 0.1 eV of VASP's. Its effect on the slabs is untested.", "warnings": ["Spin–orbit coupling may close or invert As₂Te₃'s gap, which these edges don't allow for, so they may be out by a few tenths of an eV.", "Nothing tests how far the two crystals would react in time, or whether this interface could be grown. Other faces, endings or oxygen contents can give very different values."], "substrate": {"formula": "As2Te3", "space_group": "C2/m", "lattice_lengths_A": [14.653, 4.022, 10.022], "face": "(100)", "cells_in_the_ending": 1, "outer_planes_before_relaxing": "Te, AsTe at 1.3 Å, AsTe at 2.6 Å", "on_the_relaxed_bare_face": "each element's outermost atom lies at a depth of 0.0 Å for Te and 1.2 Å for As", "hse06_gap_eV": 0.67, "r2scan_rvv10_gap_without_spin_orbit_coupling_eV": 0.57, "spin_orbit_coupling_included": true, "bare_ionisation_energy_eV": 4.88, "bare_electron_affinity_eV": 4.22}, "film": {"formula": "GaN", "space_group": "P6_3mc", "lattice_lengths_A": [3.182, 3.182, 5.183], "face": "(10-10)", "cells_in_the_ending": 1, "outer_planes_before_relaxing": "GaN, GaN at 0.9 Å, GaN at 2.8 Å", "on_the_relaxed_bare_face": "each element's outermost atom lies at a depth of 0.0 Å for N and 0.3 Å for Ga", "note": "The lattice lengths are the unstrained crystal's, and the bare levels the strained film's.", "hse06_gap_eV": 3.2, "r2scan_rvv10_gap_without_spin_orbit_coupling_eV": 2.32, "spin_orbit_coupling_included": true, "bare_ionisation_energy_eV": 6.56, "bare_electron_affinity_eV": 3.36}, "fit": "5 cells of GaN(10-10) on 2 of As₂Te₃(100), with [2-423] along [010], in 80.6 Å² and 220 atoms; the film is strained by −0.2% and −2.0% in the plane and +0.8% along its normal", "values": {"valence_offset_eV": -0.88, "conduction_offset_eV": 1.66, "work_of_separation_J_per_m2": 0.38, "shortest_distance_across_A": 2.36, "interface_dipole_eV": 0.8, "alignment": "straddling (type I), with the lower conduction edge in As₂Te₃ and the higher valence edge in As₂Te₃"}, "standard_errors": {}, "definitions": {"valence_offset_eV": "The film's valence edge less the substrate's.", "conduction_offset_eV": "The film's conduction edge less the substrate's.", "work_of_separation_J_per_m2": "The energy to part the interface into two relaxed slabs, with the film still strained.", "shortest_distance_across_A": "The shortest distance between an atom of the substrate and one of the film.", "interface_dipole_eV": "How far joining raises the film's levels against the substrate's, from where a common vacuum level puts them."}, "search": ["the learned potential PET-MAD, with D3's dispersion, relaxed 32 placings, and has a work of separation of 0.42 J/m² for this one", "As₂Te₃ ends, before relaxing and in one cell of its face, in Te, AsTe at 1.3 Å, AsTe at 2.6 Å", "GaN ends, before relaxing and in one cell of its face, in GaN, GaN at 0.9 Å, GaN at 2.8 Å"], "other_endings": [], "bonding": "shortest distance across 2.36 Å (N–Te, the film's atom first); contacts within 1.17 times their covalent radii and 0.7 Å of both atoms' shortest: N–Te 1.2 per nm² at 2.36 Å, Ga–Te 3.7 per nm² at 2.74–2.96 Å", "structure": {"cell_A": [[-8.043, 0.0, 0.0], [-4.022, -10.022, 0.0], [0.0, 0.0, 61.44]], "symbols": "Te As Te As Te Te As Te As Te Te As Te As Te Te As Te As Te Te As Te As Te Te As Te As Te Te As Te As Te Te As Te As Te Te As Te As Te Te As Te As Te Te As Te As Te Te As Te As Te Te As Te As Te Te As Te As Te Te As Te As Te Te As Te As Te Ga N Ga N Ga N Ga N Ga N Ga N Ga N Ga N Ga N Ga N Ga N Ga N Ga N Ga N Ga N Ga N Ga N Ga N Ga N Ga N Ga N Ga N Ga N Ga N Ga N Ga N Ga N Ga N Ga N Ga N Ga N Ga N Ga N Ga N Ga N Ga N Ga N Ga N Ga N Ga N Ga N Ga N Ga N Ga N Ga N Ga N Ga N Ga N Ga N Ga N Ga N Ga N Ga N Ga N Ga N Ga N Ga N Ga N Ga N Ga N Ga N Ga N Ga N Ga N Ga N Ga N Ga N Ga N Ga N Ga N", "substrate_atoms": 80, "positions_from_the_learned_potential_A": [[-6.03, -4.89, 6.67], [-8.04, -3.52, 7.87], [-4.03, -8.19, 8.08], [-6.04, -6.54, 9.21], [-6.04, -1.24, 9.52], [-4.02, -4.66, 10.23], [-8.05, -9.42, 10.54], [-6.04, -7.76, 11.66], [-6.03, -2.47, 11.84], [-8.04, -1.06, 13.05], [-4.02, -5.41, 14.04], [-6.03, -4.0, 15.24], [-6.03, -8.72, 15.42], [-4.02, -7.07, 16.53], [-4.02, -1.84, 16.8], [-6.03, -5.22, 17.59], [-6.03, -10.01, 17.86], [-4.02, -8.36, 18.97], [-4.02, -3.06, 19.14], [-6.03, -1.66, 20.35], [-6.03, -6.0, 21.34], [-8.04, -4.59, 22.55], [-4.02, -9.32, 22.72], [-6.03, -7.67, 23.83], [-6.03, -2.43, 24.1], [-4.02, -5.81, 24.89], [-8.04, -0.58, 25.16], [-6.03, -8.95, 26.27], [-6.03, -3.65, 26.44], [-8.04, -2.25, 27.65], [-4.02, -6.59, 28.64], [-6.04, -5.22, 29.79], [-5.99, -9.97, 29.94], [-4.07, -8.26, 31.21], [-4.09, -3.01, 31.44], [-6.06, -6.42, 32.21], [-6.12, -1.22, 32.58], [-4.09, -9.45, 33.63], [-4.4, -4.66, 33.43], [-6.1, -3.54, 35.23], [-2.01, -4.89, 6.67], [-4.02, -3.52, 7.87], [-8.05, -8.19, 8.08], [-10.06, -6.54, 9.21], [-2.02, -1.24, 9.52], [-8.05, -4.66, 10.23], [-4.03, -9.42, 10.54], [-10.06, -7.76, 11.66], [-2.01, -2.47, 11.84], [-4.02, -1.06, 13.05], [-8.04, -5.41, 14.04], [-2.01, -4.0, 15.24], [-10.05, -8.72, 15.42], [-8.04, -7.07, 16.53], [-8.04, -1.84, 16.8], [-10.05, -5.22, 17.59], [-10.05, -10.01, 17.86], [-8.04, -8.36, 18.97], [-8.04, -3.06, 19.14], [-2.01, -1.66, 20.35], [-10.05, -6.0, 21.34], [-4.02, -4.59, 22.55], [-8.04, -9.32, 22.72], [-10.05, -7.67, 23.83], [-2.01, -2.43, 24.1], [-8.04, -5.81, 24.89], [-4.02, -0.58, 25.16], [-10.05, -8.95, 26.27], [-2.01, -3.65, 26.44], [-4.02, -2.25, 27.65], [-8.04, -6.59, 28.64], [-10.07, -5.22, 29.88], [-6.11, -0.06, 30.18], [-8.19, -8.41, 31.15], [-8.11, -3.16, 31.72], [-10.02, -6.57, 32.16], [-2.06, -1.09, 32.42], [-8.07, -9.48, 33.63], [-8.48, -4.24, 34.16], [-1.97, -2.28, 35.03], [-7.99, -4.51, 54.49], [-6.88, -5.9, 54.77], [-7.7, -7.37, 53.92], [-6.5, -8.88, 53.84], [-9.3, -5.39, 51.95], [-8.09, -6.9, 52.01], [-8.91, -8.37, 51.07], [-7.7, -9.9, 51.06], [-8.1, -4.37, 49.22], [-6.89, -5.89, 49.23], [-7.7, -7.38, 48.29], [-6.49, -8.9, 48.28], [-9.31, -5.38, 46.44], [-8.1, -6.9, 46.45], [-8.91, -8.38, 45.51], [-7.7, -9.9, 45.5], [-8.1, -4.37, 43.66], [-6.89, -5.89, 43.67], [-7.7, -7.38, 42.73], [-6.49, -8.9, 42.72], [-9.31, -5.38, 40.88], [-8.09, -6.89, 40.89], [-8.91, -8.39, 40.0], [-7.7, -9.9, 39.95], [-8.13, -4.39, 38.1], [-6.9, -5.88, 38.11], [-7.61, -7.5, 37.45], [-6.5, -8.91, 37.16], [-3.16, -0.5, 54.49], [-2.05, -1.89, 54.77], [-2.88, -3.36, 53.92], [-9.72, -4.88, 53.84], [-4.47, -1.38, 51.95], [-3.27, -2.89, 52.01], [-4.09, -4.36, 51.07], [-2.88, -5.89, 51.06], [-3.28, -0.37, 49.22], [-2.07, -1.88, 49.23], [-2.87, -3.37, 48.29], [-9.71, -4.89, 48.28], [-4.48, -1.37, 46.44], [-3.27, -2.89, 46.45], [-4.08, -4.37, 45.51], [-2.87, -5.89, 45.5], [-3.28, -0.37, 43.66], [-2.07, -1.88, 43.67], [-2.87, -3.37, 42.73], [-9.71, -4.89, 42.72], [-4.48, -1.36, 40.89], [-3.29, -2.89, 40.91], [-4.06, -4.4, 39.98], [-2.86, -5.9, 39.94], [-3.27, -0.36, 38.06], [-2.08, -1.87, 38.22], [-2.79, -3.46, 37.37], [-9.68, -4.9, 37.2], [-10.4, -6.51, 54.49], [-9.29, -7.91, 54.77], [-10.12, -9.37, 53.92], [-4.89, -0.87, 53.84], [-3.67, -7.4, 51.95], [-10.51, -8.9, 52.01], [-7.3, -0.35, 51.07], [-6.09, -1.88, 51.06], [-10.52, -6.38, 49.22], [-9.31, -7.9, 49.23], [-10.11, -9.38, 48.29], [-4.88, -0.88, 48.28], [-3.68, -7.38, 46.44], [-10.51, -8.9, 46.45], [-7.3, -0.36, 45.51], [-6.09, -1.88, 45.5], [-10.52, -6.38, 43.66], [-9.31, -7.9, 43.67], [-10.11, -9.38, 42.73], [-4.88, -0.88, 42.72], [-3.69, -7.37, 40.87], [-10.53, -8.9, 40.88], [-7.32, -0.37, 39.97], [-6.1, -1.87, 39.97], [-10.55, -6.36, 38.01], [-9.34, -7.89, 38.1], [-10.02, -9.52, 37.45], [-4.87, -0.9, 37.19], [-5.58, -2.5, 54.49], [-4.47, -3.9, 54.77], [-5.29, -5.37, 53.92], [-4.09, -6.88, 53.84], [-6.88, -3.39, 51.95], [-5.68, -4.89, 52.01], [-6.5, -6.37, 51.07], [-5.29, -7.89, 51.06], [-5.69, -2.37, 49.22], [-4.48, -3.89, 49.23], [-5.29, -5.38, 48.29], [-4.08, -6.9, 48.28], [-6.9, -3.37, 46.44], [-5.69, -4.89, 46.45], [-6.49, -6.38, 45.51], [-5.28, -7.9, 45.5], [-5.69, -2.37, 43.66], [-4.48, -3.89, 43.67], [-5.29, -5.38, 42.73], [-4.08, -6.9, 42.72], [-6.89, -3.37, 40.89], [-5.68, -4.89, 40.89], [-6.46, -6.39, 39.98], [-5.27, -7.91, 39.92], [-5.66, -2.34, 38.13], [-4.48, -3.87, 38.14], [-5.24, -5.41, 37.25], [-4.1, -6.86, 37.14], [-4.77, -8.52, 54.49], [-11.71, -9.91, 54.77], [-8.51, -1.36, 53.92], [-7.31, -2.87, 53.84], [-6.08, -9.4, 51.95], [-0.85, -0.88, 52.01], [-1.67, -2.36, 51.07], [-8.51, -3.88, 51.06], [-4.89, -8.38, 49.22], [-11.72, -9.9, 49.23], [-8.5, -1.37, 48.29], [-7.3, -2.89, 48.28], [-6.09, -9.39, 46.44], [-0.86, -0.88, 46.45], [-1.67, -2.37, 45.51], [-8.5, -3.89, 45.5], [-4.89, -8.38, 43.66], [-11.72, -9.9, 43.67], [-8.5, -1.37, 42.73], [-7.3, -2.89, 42.72], [-6.1, -9.37, 40.87], [-0.87, -0.87, 40.91], [-1.66, -2.38, 40.03], [-8.49, -3.89, 39.97], [-4.89, -8.34, 37.98], [-11.76, -9.9, 38.05], [-8.51, -1.46, 37.29], [-7.27, -2.88, 37.25]], "relaxed_positions_A": [[-6.03, -4.89, 6.67], [-8.04, -3.52, 7.87], [-4.03, -8.19, 8.08], [-6.04, -6.54, 9.21], [-6.04, -1.24, 9.52], [-4.02, -4.66, 10.23], [-8.05, -9.42, 10.54], [-6.04, -7.76, 11.66], [-6.03, -2.47, 11.84], [-8.04, -1.06, 13.05], [-4.02, -5.41, 14.04], [-6.03, -4.0, 15.24], [-6.03, -8.72, 15.42], [-4.02, -7.07, 16.53], [-4.02, -1.84, 16.8], [-6.03, -5.22, 17.59], [-6.03, -10.01, 17.86], [-4.02, -8.36, 18.97], [-4.02, -3.06, 19.14], [-6.03, -1.66, 20.35], [-6.03, -6.0, 21.34], [-8.04, -4.59, 22.55], [-4.02, -9.32, 22.72], [-6.03, -7.67, 23.83], [-6.03, -2.43, 24.1], [-4.02, -5.81, 24.89], [-8.04, -0.58, 25.16], [-6.03, -8.95, 26.27], [-6.03, -3.65, 26.44], [-8.04, -2.25, 27.65], [-4.02, -6.59, 28.64], [-6.05, -5.21, 29.79], [-6.05, -9.94, 29.93], [-4.1, -8.26, 31.15], [-4.09, -3.1, 31.4], [-6.07, -6.43, 32.19], [-6.11, -1.23, 32.53], [-4.1, -9.5, 33.56], [-4.46, -4.67, 33.43], [-6.18, -3.48, 35.24], [-2.01, -4.89, 6.67], [-4.02, -3.52, 7.87], [-8.05, -8.19, 8.08], [-10.06, -6.54, 9.21], [-2.02, -1.24, 9.52], [-8.05, -4.66, 10.23], [-4.03, -9.42, 10.54], [-10.06, -7.76, 11.66], [-2.01, -2.47, 11.84], [-4.02, -1.06, 13.05], [-8.04, -5.41, 14.04], [-2.01, -4.0, 15.24], [-10.05, -8.72, 15.42], [-8.04, -7.07, 16.53], [-8.04, -1.84, 16.8], [-10.05, -5.22, 17.59], [-10.05, -10.01, 17.86], [-8.04, -8.36, 18.97], [-8.04, -3.06, 19.14], [-2.01, -1.66, 20.35], [-10.05, -6.0, 21.34], [-4.02, -4.59, 22.55], [-8.04, -9.32, 22.72], [-10.05, -7.67, 23.83], [-2.01, -2.43, 24.1], [-8.04, -5.81, 24.89], [-4.02, -0.58, 25.16], [-10.05, -8.95, 26.27], [-2.01, -3.65, 26.44], [-4.02, -2.25, 27.65], [-8.04, -6.59, 28.64], [-10.09, -5.2, 29.93], [-6.08, -0.09, 30.13], [-8.22, -8.4, 31.12], [-8.12, -3.17, 31.72], [-10.07, -6.58, 32.17], [-2.06, -1.12, 32.39], [-8.08, -9.51, 33.6], [-8.52, -4.21, 34.15], [-2.04, -2.26, 35.01], [-7.99, -4.5, 54.5], [-6.88, -5.9, 54.78], [-7.7, -7.37, 53.93], [-6.5, -8.88, 53.85], [-9.29, -5.39, 51.96], [-8.09, -6.89, 52.02], [-8.91, -8.37, 51.08], [-7.7, -9.89, 51.07], [-8.1, -4.37, 49.23], [-6.89, -5.89, 49.24], [-7.69, -7.38, 48.3], [-6.49, -8.9, 48.29], [-9.3, -5.37, 46.45], [-8.09, -6.89, 46.46], [-8.9, -8.38, 45.52], [-7.69, -9.9, 45.51], [-8.1, -4.37, 43.67], [-6.89, -5.89, 43.68], [-7.69, -7.38, 42.74], [-6.49, -8.9, 42.73], [-9.31, -5.37, 40.89], [-8.09, -6.89, 40.9], [-8.9, -8.39, 40.0], [-7.7, -9.89, 39.96], [-8.13, -4.38, 38.1], [-6.9, -5.87, 38.11], [-7.61, -7.49, 37.45], [-6.5, -8.9, 37.18], [-3.16, -0.49, 54.5], [-2.05, -1.89, 54.78], [-2.87, -3.36, 53.93], [-9.71, -4.87, 53.85], [-4.46, -1.38, 51.96], [-3.26, -2.88, 52.02], [-4.08, -4.36, 51.08], [-2.87, -5.88, 51.07], [-3.27, -0.36, 49.23], [-2.06, -1.88, 49.24], [-2.87, -3.37, 48.3], [-9.7, -4.89, 48.29], [-4.48, -1.36, 46.45], [-3.27, -2.88, 46.46], [-4.08, -4.37, 45.52], [-2.87, -5.89, 45.51], [-3.27, -0.36, 43.67], [-2.06, -1.88, 43.68], [-2.87, -3.37, 42.74], [-9.7, -4.89, 42.73], [-4.48, -1.35, 40.9], [-3.28, -2.88, 40.92], [-4.06, -4.39, 39.99], [-2.86, -5.9, 39.95], [-3.27, -0.35, 38.07], [-2.08, -1.87, 38.22], [-2.78, -3.45, 37.37], [-9.68, -4.89, 37.2], [-10.4, -6.51, 54.5], [-9.29, -7.9, 54.78], [-10.11, -9.37, 53.93], [-4.89, -0.86, 53.85], [-3.66, -7.39, 51.96], [-10.5, -8.9, 52.02], [-7.3, -0.35, 51.08], [-6.09, -1.87, 51.07], [-10.51, -6.37, 49.23], [-9.3, -7.89, 49.24], [-10.11, -9.38, 48.3], [-4.88, -0.88, 48.29], [-3.67, -7.38, 46.45], [-10.51, -8.9, 46.46], [-7.29, -0.36, 45.52], [-6.08, -1.88, 45.51], [-10.51, -6.37, 43.67], [-9.3, -7.89, 43.68], [-10.11, -9.38, 42.74], [-4.88, -0.88, 42.73], [-3.68, -7.37, 40.88], [-10.52, -8.9, 40.89], [-7.31, -0.37, 39.98], [-6.1, -1.87, 39.98], [-10.55, -6.35, 38.01], [-9.34, -7.88, 38.11], [-10.02, -9.51, 37.43], [-4.87, -0.89, 37.21], [-5.57, -2.5, 54.5], [-4.46, -3.89, 54.78], [-5.28, -5.36, 53.93], [-4.08, -6.88, 53.85], [-6.88, -3.38, 51.96], [-5.67, -4.89, 52.02], [-6.49, -6.36, 51.08], [-5.28, -7.89, 51.07], [-5.68, -2.37, 49.23], [-4.47, -3.88, 49.24], [-5.28, -5.37, 48.3], [-4.07, -6.89, 48.29], [-6.89, -3.37, 46.45], [-5.68, -4.89, 46.46], [-6.49, -6.37, 45.52], [-5.28, -7.89, 45.51], [-5.68, -2.37, 43.67], [-4.47, -3.88, 43.68], [-5.28, -5.37, 42.74], [-4.07, -6.89, 42.73], [-6.89, -3.37, 40.9], [-5.68, -4.88, 40.9], [-6.46, -6.39, 39.98], [-5.27, -7.9, 39.93], [-5.66, -2.33, 38.14], [-4.48, -3.86, 38.14], [-5.23, -5.41, 37.27], [-4.09, -6.85, 37.15], [-4.77, -8.51, 54.5], [-11.7, -9.91, 54.78], [-8.5, -1.35, 53.93], [-7.3, -2.87, 53.85], [-6.07, -9.4, 51.96], [-0.85, -0.88, 52.02], [-1.67, -2.35, 51.08], [-8.5, -3.88, 51.07], [-4.88, -8.38, 49.23], [-11.71, -9.9, 49.24], [-8.5, -1.36, 48.3], [-7.29, -2.88, 48.29], [-6.09, -9.38, 46.45], [-0.85, -0.88, 46.46], [-1.66, -2.36, 45.52], [-8.5, -3.88, 45.51], [-4.88, -8.38, 43.67], [-11.71, -9.9, 43.68], [-8.5, -1.36, 42.74], [-7.29, -2.88, 42.73], [-6.09, -9.36, 40.88], [-0.86, -0.86, 40.92], [-1.66, -2.38, 40.03], [-8.49, -3.88, 39.98], [-4.89, -8.33, 37.99], [-11.76, -9.9, 38.06], [-8.51, -1.45, 37.3], [-7.28, -2.87, 37.24]], "largest_force_eV_per_A": 0.071}, "run_times": ["structure search with the learned potential PET-MAD and D3 (220 atoms): 832 s on 16 vCPUs (AMD EPYC).", "r²SCAN+rVV10 potentials and edges of a bulk crystal in our DFT code, 2 runs (4 to 10 atoms): 6 s each on 16 vCPUs (AMD EPYC, Intel Xeon).", "HSE06 band edges of a bulk crystal in our DFT code, 2 runs (4 to 10 atoms): 9 to 19 s each on 16 vCPUs (AMD EPYC, Intel Xeon).", "r²SCAN+rVV10 relaxation of a slab in our DFT code, 3 runs (80 to 220 atoms): 65 to 779 s each on 16 vCPUs (AMD EPYC, Intel Xeon).", "r²SCAN+rVV10 single point of a slab in our DFT code, 3 runs (80 to 220 atoms): 74 to 629 s each on 16 vCPUs (AMD EPYC, Intel Xeon)."]}